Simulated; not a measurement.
{"formula": "Pd5In2", "space_group": "Pnma", "property": "orbital make-up of the electronic states", "method": {"name": "r²SCAN, with Löwdin's projections of the states", "program": "our DFT code", "known_error": "In our tests on 61 crystals, our DFT code and VASP agreed within 0.05 eV on a centre and 1 point on a share nine times in ten, but another choice of orbitals often changes a share by 10 to 60% of itself, and typically moves a centre by 0.1 eV, or by 0.3 for an early metal's d and 0.7 for a metal's p."}, "notes": ["Our DFT code projects the states on free atoms' orbitals, made orthogonal by Löwdin's method, and our own script averages over energy, so counts and shares are approximate.", "A shell's centre is the mean energy of the middle 80% of its filled states, over all its element's atoms, and its marks are the means around their 10% and 90% points. Its count includes its share of the bonds, so a formally empty shell has one too.", "Energies are from the Fermi level, and states are counted down to −12 eV, or −17 for In 5s and In 5p. A shell may have gaps between its marks, so its centre is a mean and needn't be a level. Weight in a distant band can pull a mark far out, and the centre too.", "Densities of states are of both spins, and are converged to about 5%, except beside narrow peaks and in dips. Those at the Fermi level are averaged over about 0.1 eV, so beside a steep edge they take in its tail.", "The rest of the states lies in shells that aren't named, such as most elements' outer s, or in no orbital, as between the atoms. Most metals' empty p shells aren't projected on, so their neighbours' counts and shares take in part of that weight.", "These states are calculated without spin–orbit coupling, which would split In 5p."], "structure": {"cell": {"a": 5.667, "b": 4.106, "c": 19.499}, "sites": [["Pd", "4c", 0.0705, 0.25, 0.1089], ["Pd", "4c", 0.0742, 0.25, 0.3976], ["Pd", "4c", 0.0762, 0.25, 0.252], ["Pd", "4c", 0.157, 0.25, 0.9662], ["Pd", "4c", 0.1744, 0.25, 0.6799], ["In", "4c", 0.171, 0.25, 0.5419], ["In", "4c", 0.1754, 0.25, 0.8214]], "relaxed_in": "r²SCAN", "starting_structure": "a guess, made by putting other elements into another crystal's structure, and relaxing or resizing it with learned potentials"}, "values": {"filled_shells": {"Pd 4d": {"electrons_per_atom": 9.4, "centre_eV": -2.65, "lower_mark_eV": -4.4, "upper_mark_eV": -1.0}, "In 5s": {"electrons_per_atom": 1.1, "centre_eV": -6.07, "lower_mark_eV": -8.1, "upper_mark_eV": -0.9}, "In 5p": {"electrons_per_atom": 1.9, "centre_eV": -3.71, "lower_mark_eV": -6.2, "upper_mark_eV": -1.1}}, "states_at_the_fermi_level_per_eV_per_atom": 0.25, "mean_states_per_eV_per_atom_in_ranges_from_the_fermi_level": {"−1.5 to 0 eV": 1.03, "−0.3 to 0 eV": 0.33, "0 to 0.3 eV": 0.26, "0 to 1.5 eV": 0.3}, "shares_at_the_fermi_level_percent": {"Pd 4d": 53, "In 5p": 23, "In 5s": 9, "the rest": 15}, "states_at_the_fermi_level_per_eV_per_atom_of_its_element": {"Pd 4d": 0.18, "In 5s": 0.082, "In 5p": 0.2}}, "ground_state": {"method": "r²SCAN", "program": "our DFT code", "energy_above_hull_meV_per_atom": 4, "magnetic_order": "none"}, "notes_on_the_results": {"notes": ["Within 1.5 eV of the Fermi level the density of states, per eV and atom and averaged over about 0.1 eV, is highest (1.92) at the lower end of that range. Within 1.5 eV of the Fermi level it is lowest (0.24) at +0.05 eV."]}, "run_times": {"this_property": ["Our DFT code, r²SCAN single point with density of states (28 atoms, 189 k-points, 768-point k-mesh for the density of states): 4.6 min on 16 vCPUs (Intel Xeon)."]}}